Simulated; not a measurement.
{"material": "P6₃/mmc WSe₂(0001) on P-6m2 GaSe(0001)", "family": "junctions of semiconductors and insulators", "design": {"substrate": "GaSe", "film": "WSe2", "fit": 1}, "method": "One abrupt interface between two stoichiometric slabs in vacuum, at 0 K, with the film strained to the substrate. Indices are on the axes of each space group's standard setting. Each crystal was relaxed beforehand in r²SCAN+rVV10 in VASP. The learned potential PET-MAD ranked its faces and endings, and with D3 chose the arrangement, and but for magnetic metals and some other magnets set the film's thinning and inner displacements and each slab's far face, which DFT holds as they are. r²SCAN+rVV10 in our DFT code (PAW, 480 eV, dipole correction) relaxed up to 6 Å on each side of the interface, and the same atoms of each slab alone, for up to three pairs of endings. The values are those of the pair with the highest work of separation less the cost of its two cuts, which is the potential's less what the bare slabs gain in DFT. Band edges are those of the unstrained bulk crystals in HSE06, plus any spin–orbit shift from r²SCAN in VASP, lined up by the atoms' potentials in each slab's middle, and followed to the interface along any field there.", "check_against_measurements": {"summary": "The valence offsets were compared with published measurements on 103 pairs, whatever face was measured, and the conduction offsets on 40, many of them derived from measured gaps. They were 0.91 and 0.93 eV off (root mean square). Half of the valence offsets were within 0.38 eV, but 19 missed by over 1 eV, and the worst by 3.9 eV. Sorted afterwards, those with a face that is said to be made neutral by a partly filled plane, or with a warning of a field, did no better than predicting no change, and those with a gap of over 6 eV were about 1.2 eV off. The work and the dipole are unchecked. About a fifth of the library was added after this comparison: most of its magnets, ordered alloys and semimetals, every crystal of over 24 atoms, and those with Pr, Nd or a noble gas.", "properties": {"valence offset": {"bar": "missed, with a mean error in a change of 0.92 eV, against a bar of 0.35 and 1.76 for predicting no change", "least_change_taken_as_resolved": "0.95 eV"}, "conduction offset": {"bar": "missed, with a mean error in a change of 0.70 eV, against a bar of 0.35 and 1.42 for predicting no change", "least_change_taken_as_resolved": "0.95 eV"}}}, "warnings": ["Nothing tests how far the two crystals would react in time, or whether this interface could be grown. Other faces, endings or oxygen contents can give very different values."], "substrate": {"formula": "GaSe", "space_group": "P-6m2", "lattice_lengths_A": [3.76, 3.76, 16.028], "face": "(0001)", "cells_in_the_ending": 1, "outer_planes_before_relaxing": "Se, Ga at 1.2 Å", "on_the_relaxed_bare_face": "each element's outermost atom lies at a depth of 0.0 Å for Se and 1.2 Å for Ga", "hse06_gap_eV": 1.78, "r2scan_rvv10_gap_without_spin_orbit_coupling_eV": 1.39, "spin_orbit_coupling_included": true, "bare_ionisation_energy_eV": 5.43, "bare_electron_affinity_eV": 3.65}, "film": {"formula": "WSe2", "space_group": "P6_3/mmc", "lattice_lengths_A": [3.299, 3.299, 13.083], "face": "(0001)", "cells_in_the_ending": 1, "outer_planes_before_relaxing": "Se, W at 1.7 Å", "on_the_relaxed_bare_face": "each element's outermost atom lies at a depth of 0.0 Å for Se and 1.7 Å for W", "note": "The lattice lengths are the unstrained crystal's, and the bare levels the strained film's.", "hse06_gap_eV": 1.42, "r2scan_rvv10_gap_without_spin_orbit_coupling_eV": 1.12, "spin_orbit_coupling_included": true, "bare_ionisation_energy_eV": 5.05, "bare_electron_affinity_eV": 3.64}, "fit": "4 cells of WSe₂(0001) on 3 of GaSe(0001), with [2-1-10] along [1-100], in 36.7 Å² and 96 atoms; the film is strained by −1.3% and −1.3% in the plane and +1.0% along its normal", "values": {"valence_offset_eV": 0.39, "conduction_offset_eV": 0.03, "work_of_separation_J_per_m2": 0.26, "shortest_distance_across_A": 3.64, "interface_dipole_eV": 0.01, "alignment": "between types I and II, as the two conduction edges are nearly level"}, "standard_errors": {"valence_offset_eV": 0.01, "conduction_offset_eV": 0.01}, "definitions": {"valence_offset_eV": "The film's valence edge less the substrate's.", "conduction_offset_eV": "The film's conduction edge less the substrate's.", "work_of_separation_J_per_m2": "The energy to part the interface into two relaxed slabs, with the film still strained.", "shortest_distance_across_A": "The shortest distance between an atom of the substrate and one of the film.", "interface_dipole_eV": "How far joining raises the film's levels against the substrate's, from where a common vacuum level puts them.", "standard_errors": "Rough allowances for tied endings, a field in a slab, charge in r²SCAN's bands or a semimetal's gap on the k-mesh. They aren't statistical, and leave out the method's own error."}, "search": ["the learned potential PET-MAD, with D3's dispersion, relaxed 32 placings of 2 pairs of endings, and has a work of separation of 0.31 J/m² for this one", "GaSe ends, before relaxing and in one cell of its face, in Se, Ga at 1.2 Å", "WSe₂ ends, before relaxing and in one cell of its face, in Se, W at 1.7 Å"], "other_endings": ["in the same DFT with GaSe ending in another arrangement of the same planes, which ranks 0.00 J/m² behind: valence offset +0.38 eV, conduction offset +0.01 eV, dipole +0.02 eV and work of separation 0.26 J/m², with a bare ionisation energy of 5.41 eV for GaSe and Se–Se nearest across (its joined cell's furthest atom, of Se, moved 0.03 Å)", "another pair of endings ties with the first, in this ranking or in the potential's alone, so its values could have come first"], "bonding": "shortest distance across 3.64 Å (Se–Se, the film's atom first); contacts within 1.17 times their covalent radii and 0.7 Å of both atoms' shortest: none", "structure": {"cell_A": [[0.0, 6.512, 0.0], [-5.64, -3.256, 0.0], [0.0, 0.0, 69.12]], "symbols": "Se Ga Ga Se Se Ga Ga Se Se Ga Ga Se Se Ga Ga Se Se Ga Ga Se Se Ga Ga Se Se Ga Ga Se Se Ga Ga Se Se Ga Ga Se Se Ga Ga Se Se Ga Ga Se Se Ga Ga Se Se W Se Se W Se Se W Se Se W Se Se W Se Se W Se Se W Se Se W Se Se W Se Se W Se Se W Se Se W Se Se W Se Se W Se Se W Se Se W Se", "substrate_atoms": 48, "positions_from_the_learned_potential_A": [[-1.88, 1.09, 6.77], [-3.76, 0.0, 7.93], [-3.76, -0.0, 10.37], [-1.88, 1.09, 11.53], [-3.76, -0.0, 14.8], [-3.76, 2.17, 15.96], [-3.76, 2.17, 18.39], [-3.76, -0.0, 19.54], [-1.88, 1.09, 22.81], [-3.76, -0.0, 23.97], [-3.76, -0.0, 26.4], [-1.88, 1.09, 27.56], [-3.76, -0.0, 30.83], [-3.76, 2.17, 31.98], [-3.76, 2.17, 34.42], [-3.76, -0.01, 35.58], [-3.76, -2.17, 6.77], [-0.0, 0.0, 7.93], [-5.64, 3.26, 10.37], [-3.76, -2.17, 11.53], [0.0, 0.0, 14.8], [0.0, 2.17, 15.96], [0.0, 2.17, 18.39], [0.0, 0.0, 19.54], [-3.76, -2.17, 22.81], [0.0, 0.0, 23.97], [0.0, 0.0, 26.4], [-3.76, -2.17, 27.56], [0.0, 0.0, 30.83], [-0.0, 2.17, 31.98], [-5.64, -1.09, 34.42], [-5.63, 3.26, 35.58], [-0.0, 4.34, 6.77], [-1.88, 3.26, 7.93], [-1.88, 3.26, 10.37], [0.0, 4.34, 11.53], [-1.88, 3.26, 14.8], [-1.88, 5.43, 15.96], [-1.88, 5.43, 18.39], [-1.88, 3.26, 19.54], [0.0, 4.34, 22.81], [-1.88, 3.26, 23.97], [-1.88, 3.26, 26.4], [0.0, 4.34, 27.56], [-1.88, 3.26, 30.83], [-1.88, -1.09, 31.98], [-1.88, 5.43, 34.42], [-1.88, 3.26, 35.58], [-5.55, -2.09, 62.35], [-0.85, 2.79, 60.67], [-5.55, -2.09, 59.0], [-0.85, 2.8, 55.68], [-5.55, -2.09, 54.0], [-0.85, 2.8, 52.32], [-5.55, -2.08, 49.07], [-0.85, 2.8, 47.38], [-5.55, -2.08, 45.7], [-0.84, 2.8, 42.39], [-5.54, -2.09, 40.72], [-0.83, 2.8, 39.03], [-5.55, 1.16, 62.35], [-0.85, -0.47, 60.67], [-5.55, 1.16, 59.0], [-0.85, -0.46, 55.68], [-5.55, 1.17, 54.0], [-0.85, -0.46, 52.32], [-5.55, 1.18, 49.07], [-0.85, -0.45, 47.38], [-5.55, 1.18, 45.7], [-0.84, -0.46, 42.39], [-5.54, 1.17, 40.72], [-0.85, -0.46, 39.04], [-2.73, -0.47, 62.35], [-3.67, 1.16, 60.67], [-2.73, -0.47, 59.0], [-3.67, 1.17, 55.68], [-2.73, -0.46, 54.0], [-3.67, 1.17, 52.32], [-2.73, -0.45, 49.07], [-3.67, 1.18, 47.38], [-2.73, -0.45, 45.7], [-3.66, 1.17, 42.39], [-2.73, -0.46, 40.72], [-3.66, 1.18, 39.03], [-2.73, 2.79, 62.35], [-3.67, -2.09, 60.67], [-2.73, 2.79, 59.0], [-3.67, -2.09, 55.68], [-2.73, 2.8, 54.0], [-3.67, -2.09, 52.32], [-2.73, 2.8, 49.07], [-3.67, -2.08, 47.38], [-2.73, 2.8, 45.7], [-3.66, -2.08, 42.39], [-2.72, 2.8, 40.72], [-3.66, -2.08, 39.03]], "relaxed_positions_A": [[-1.88, 1.09, 6.77], [-3.76, 0.0, 7.93], [-3.76, -0.0, 10.37], [-1.88, 1.09, 11.53], [-3.76, 0.0, 14.8], [-3.76, 2.17, 15.96], [-3.76, 2.17, 18.39], [-3.76, 0.0, 19.54], [-1.88, 1.09, 22.81], [-3.76, 0.0, 23.97], [-3.76, 0.0, 26.4], [-1.88, 1.09, 27.56], [-3.76, 0.0, 30.83], [-3.76, 2.17, 31.98], [-3.76, 2.17, 34.41], [-3.76, -0.01, 35.57], [-3.76, -2.17, 6.77], [-0.0, 0.0, 7.93], [-5.64, 3.26, 10.37], [-3.76, -2.17, 11.53], [0.0, 0.0, 14.8], [0.0, 2.17, 15.96], [0.0, 2.17, 18.39], [0.0, 0.0, 19.54], [-3.76, -2.17, 22.81], [0.0, 0.0, 23.97], [0.0, 0.0, 26.4], [-3.76, -2.17, 27.56], [0.0, 0.0, 30.83], [-0.0, 2.17, 31.98], [-5.64, -1.08, 34.41], [-5.63, 3.26, 35.56], [-0.0, 4.34, 6.77], [-1.88, 3.26, 7.93], [-1.88, 3.26, 10.37], [0.0, 4.34, 11.53], [-1.88, 3.26, 14.8], [-1.88, 5.43, 15.96], [-1.88, 5.43, 18.39], [-1.88, 3.26, 19.54], [0.0, 4.34, 22.81], [-1.88, 3.26, 23.97], [-1.88, 3.26, 26.4], [0.0, 4.34, 27.56], [-1.88, 3.26, 30.83], [-1.88, -1.09, 31.98], [-1.88, 5.43, 34.41], [-1.88, 3.26, 35.56], [-5.54, -2.1, 62.32], [-0.84, 2.79, 60.64], [-5.55, -2.1, 58.97], [-0.84, 2.79, 55.65], [-5.54, -2.09, 53.97], [-0.84, 2.79, 52.29], [-5.54, -2.08, 49.04], [-0.84, 2.8, 47.36], [-5.54, -2.08, 45.67], [-0.84, 2.8, 42.42], [-5.54, -2.09, 40.74], [-0.84, 2.8, 39.06], [-5.54, 1.16, 62.32], [-0.84, -0.47, 60.64], [-5.55, 1.16, 58.97], [-0.84, -0.46, 55.65], [-5.54, 1.17, 53.97], [-0.84, -0.46, 52.29], [-5.54, 1.17, 49.04], [-0.84, -0.45, 47.36], [-5.54, 1.17, 45.67], [-0.85, -0.46, 42.42], [-5.54, 1.17, 40.74], [-0.85, -0.46, 39.06], [-2.72, -0.47, 62.32], [-3.66, 1.16, 60.64], [-2.73, -0.47, 58.97], [-3.66, 1.17, 55.65], [-2.72, -0.46, 53.97], [-3.66, 1.17, 52.29], [-2.72, -0.45, 49.04], [-3.66, 1.17, 47.36], [-2.72, -0.45, 45.67], [-3.66, 1.18, 42.42], [-2.73, -0.45, 40.74], [-3.66, 1.18, 39.06], [-2.72, 2.79, 62.32], [-3.66, -2.1, 60.64], [-2.73, 2.79, 58.97], [-3.66, -2.09, 55.65], [-2.72, 2.79, 53.97], [-3.66, -2.09, 52.29], [-2.72, 2.8, 49.04], [-3.66, -2.08, 47.36], [-2.72, 2.8, 45.67], [-3.66, -2.08, 42.42], [-2.72, 2.8, 40.74], [-3.66, -2.08, 39.05]], "largest_force_eV_per_A": 0.014}, "run_times": ["structure search with the learned potential PET-MAD and D3 (96 atoms): 132 s on 16 vCPUs (AMD EPYC).", "r²SCAN+rVV10 potentials and edges of a bulk crystal in our DFT code, 2 runs (6 to 8 atoms): 5 to 6 s each on 16 vCPUs (AMD EPYC).", "HSE06 band edges of a bulk crystal in our DFT code, 2 runs (6 to 8 atoms): 9 to 15 s each on 16 vCPUs (AMD EPYC).", "r²SCAN+rVV10 relaxation of a slab in our DFT code, 5 runs (48 to 96 atoms): 61 to 604 s each on 16 vCPUs (AMD EPYC, Intel Xeon).", "r²SCAN+rVV10 single point of a slab in our DFT code, 5 runs (48 to 96 atoms): 26 to 264 s each on 16 vCPUs (AMD EPYC, Intel Xeon)."]}